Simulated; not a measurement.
{"formula": "PtAgSn2", "space_group": "P-3m1", "property": "plasma frequency and Fermi velocity", "method": {"name": "r²SCAN", "program": "The DFT code and BoltzTraP2 26.3.1", "known_error": "In our tests on 28 metals, its plasma frequencies missed the measured ones by 13% in the median and were mostly too high, most of all in the magnets Fe and FeSn, at 1.7 and 2.6 times the measured."}, "notes": ["BoltzTraP2 interpolated the bands from 290 irreducible k-points. The sums over the Fermi surface are at 300 K, without spin–orbit coupling. The plasma frequency is Drude's, unscreened. All electrons are taken to have one mean free path λ, which isn't calculated. Correlations that make electrons heavier are left out."], "values": {"plasma_frequency_eV": 6.3, "rms_fermi_velocity_1e5_m_per_s": 9.54, "resistivity_times_mean_free_path_1e-16_ohm_m2": 12.1, "lowest_plasma_frequency_eV": 5.0, "highest_plasma_frequency_eV": 6.86, "resistivity_times_mean_free_path_along_best_axis_1e-16_ohm_m2": 10.6, "resistivity_times_mean_free_path_along_worst_axis_1e-16_ohm_m2": 17.0}, "structure": {"cell": {"a": 4.216, "c": 5.662}, "sites": [["Pt", "1a", 0, 0, 0], ["Ag", "1b", 0, 0, 0.5], ["Sn", "2d", "1/3", "2/3", 0.219]], "relaxed_in": "r²SCAN", "starting_structure": "a guess, made by putting other elements into a structure that a learned potential had relaxed, and scaling its cell"}, "ground_state": {"method": "r²SCAN", "program": "dft", "energy_above_hull_meV_per_atom": 49, "magnetic_order": "none"}, "notes_on_the_results": {"notes": ["The plasma frequency is 6.86 eV in the ab plane and 5.00 along c, with a root mean square of 6.30. On their own k-mesh, these sums have 0.36 states per eV and atom at the Fermi level.", "The resistivity times λ is 10.6 × 10⁻¹⁶ Ω m² in the ab plane and 17.0 along c, with a harmonic mean of 12.1."]}, "run_times": {"this_property": ["r²SCAN single point with band energies, 3 runs (4 atoms, 700 k-points): from 10 s (bands at 101 k-points) to 14 s (bands at 320 k-points) on 4 vCPUs (AMD EPYC), summing to 35 s.", "BoltzTraP2, band interpolation and Boltzmann transport, 2 runs (4 atoms, 4 bands): 9 s (101 irreducible k-points) and 10 s (290 irreducible k-points) on 4 vCPUs (AMD EPYC).", "Together these used 3.6 vCPU-minutes."]}}